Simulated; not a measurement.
{"material": "Fm-3m ThO₂(111) on R-3m Al₄C₃(0001)", "family": "junctions of semiconductors and insulators", "design": {"substrate": "Al4C3", "film": "ThO2", "fit": 1}, "method": "One abrupt interface between two stoichiometric slabs in vacuum, at 0 K, with the film strained to the substrate. Indices are on the axes of each space group's standard setting. Each crystal was relaxed beforehand in r²SCAN+rVV10 in VASP. The learned potential PET-MAD ranked its faces and endings, and with D3 chose the arrangement, and but for magnetic metals and some other magnets set the film's thinning and inner displacements and each slab's far face, which DFT holds as they are. r²SCAN+rVV10 in our DFT code (PAW, 480 eV, dipole correction) relaxed up to 6 Å on each side of the interface, and the same atoms of each slab alone, for up to three pairs of endings. The values are those of the pair with the highest work of separation less the cost of its two cuts, which is the potential's less what the bare slabs gain in DFT. Band edges are those of the unstrained bulk crystals in HSE06, plus any spin–orbit shift from r²SCAN in VASP, lined up by the atoms' potentials in each slab's middle, and followed to the interface along any field there.", "check_against_measurements": {"summary": "The valence offsets were compared with published measurements on 103 pairs, whatever face was measured, and the conduction offsets on 40, many of them derived from measured gaps. They were 0.91 and 0.93 eV off (root mean square). Half of the valence offsets were within 0.38 eV, but 19 missed by over 1 eV, and the worst by 3.9 eV. Sorted afterwards, those with a face that is said to be made neutral by a partly filled plane, or with a warning of a field, did no better than predicting no change, and those with a gap of over 6 eV were about 1.2 eV off. The work and the dipole are unchecked. About a fifth of the library was added after this comparison: most of its magnets, ordered alloys and semimetals, every crystal of over 24 atoms, and those with Pr, Nd or a noble gas.", "properties": {"valence offset": {"bar": "missed, with a mean error in a change of 0.92 eV, against a bar of 0.35 and 1.76 for predicting no change", "least_change_taken_as_resolved": "0.95 eV"}, "conduction offset": {"bar": "missed, with a mean error in a change of 0.70 eV, against a bar of 0.35 and 1.42 for predicting no change", "least_change_taken_as_resolved": "0.95 eV"}}}, "known_limit": "Our DFT code often warns that a k-mesh, which is shifted off Γ, lacks the crystal's symmetry. For 107 bulk crystals with that warning, the HSE06 gaps were within 0.1 eV of VASP's. Its effect on the slabs is untested.", "warnings": ["Nothing tests how far the two crystals would react in time, or whether this interface could be grown. Other faces, endings or oxygen contents can give very different values."], "substrate": {"formula": "Al4C3", "space_group": "R-3m", "lattice_lengths_A": [3.33, 3.33, 24.898], "face": "(0001)", "cells_in_the_ending": 1, "outer_planes_before_relaxing": "Al, C at 0.3 Å, Al at 2.2 Å", "on_the_relaxed_bare_face": "each element's outermost atom lies at a depth of 0.0 Å for Al and 0.2 Å for C", "hse06_gap_eV": 2.14, "r2scan_rvv10_gap_without_spin_orbit_coupling_eV": 1.67, "spin_orbit_coupling_included": false, "bare_ionisation_energy_eV": 4.65, "bare_electron_affinity_eV": 2.51}, "film": {"formula": "ThO2", "space_group": "Fm-3m", "lattice_lengths_A": [5.59, 5.59, 5.59], "face": "(111)", "cells_in_the_ending": 1, "outer_planes_before_relaxing": "O, Th at 0.8 Å, O at 1.6 Å", "on_the_relaxed_bare_face": "each element's outermost atom lies at a depth of 0.0 Å for O and 0.8 Å for Th", "note": "The lattice lengths are the unstrained crystal's, and the bare levels the strained film's.", "hse06_gap_eV": 6.03, "r2scan_rvv10_gap_without_spin_orbit_coupling_eV": 4.88, "spin_orbit_coupling_included": true, "bare_ionisation_energy_eV": 7.18, "bare_electron_affinity_eV": 1.15}, "fit": "3 cells of ThO₂(111) on 4 of Al₄C₃(0001), with [11-2] along [1-210], in 38.4 Å² and 138 atoms; the film is strained by −2.7% and −2.7% in the plane and +3.1% along its normal", "values": {"valence_offset_eV": -2.99, "conduction_offset_eV": 0.9, "work_of_separation_J_per_m2": 0.66, "shortest_distance_across_A": 1.93, "interface_dipole_eV": -0.46, "alignment": "straddling (type I), with the lower conduction edge in Al₄C₃ and the higher valence edge in Al₄C₃"}, "standard_errors": {}, "definitions": {"valence_offset_eV": "The film's valence edge less the substrate's.", "conduction_offset_eV": "The film's conduction edge less the substrate's.", "work_of_separation_J_per_m2": "The energy to part the interface into two relaxed slabs, with the film still strained.", "shortest_distance_across_A": "The shortest distance between an atom of the substrate and one of the film.", "interface_dipole_eV": "How far joining raises the film's levels against the substrate's, from where a common vacuum level puts them."}, "search": ["the learned potential PET-MAD, with D3's dispersion, relaxed 32 placings, and has a work of separation of 0.56 J/m² for this one", "Al₄C₃ ends, before relaxing and in one cell of its face, in Al, C at 0.3 Å, Al at 2.2 Å", "ThO₂ ends, before relaxing and in one cell of its face, in O, Th at 0.8 Å, O at 1.6 Å"], "other_endings": [], "bonding": "shortest distance across 1.93 Å (O–Al, the film's atom first); contacts within 1.17 times their covalent radii and 0.7 Å of both atoms' shortest: O–Al 2.6 per nm² at 1.93 Å, Th–Al 7.8 per nm² at 3.58–3.59 Å", "structure": {"cell_A": [[6.661, 0.0, 0.0], [-3.33, 5.768, 0.0], [0.0, 0.0, 57.6]], "symbols": "Al C Al C Al C Al Al C Al C Al C Al Al C Al C Al C Al Al C Al C Al C Al Al C Al C Al C Al Al C Al C Al C Al Al C Al C Al C Al Al C Al C Al C Al Al C Al C Al C Al Al C Al C Al C Al Al C Al C Al C Al Al C Al C Al C Al O Th O O Th O O Th O O Th O O Th O O Th O O Th O O Th O O Th O O Th O O Th O O Th O O Th O O Th O O Th O O Th O O Th O O Th O", "substrate_atoms": 84, "positions_from_the_learned_potential_A": [[-0.0, 1.92, 7.02], [3.33, 5.76, 7.26], [3.33, 5.76, 9.2], [-0.0, 1.92, 10.21], [1.67, 0.96, 11.19], [1.67, 0.96, 13.1], [-0.0, 1.92, 13.43], [1.67, 0.96, 15.25], [0.0, 1.92, 15.59], [0.0, 1.92, 17.5], [1.67, 0.96, 18.49], [1.67, 2.88, 19.48], [1.67, 2.88, 21.4], [1.67, 0.96, 21.73], [3.33, 0.0, 23.55], [1.67, 0.96, 23.89], [1.66, 0.96, 25.8], [-3.33, 5.77, 26.79], [-0.0, 1.93, 27.73], [-0.0, 1.93, 29.65], [4.97, 2.86, 29.84], [-1.67, 4.8, 7.02], [4.99, 2.88, 7.26], [5.0, 2.88, 9.2], [-1.67, 4.8, 10.21], [0.0, 3.84, 11.19], [-0.0, 3.85, 13.1], [-1.67, 4.81, 13.43], [-0.0, 3.85, 15.25], [-1.67, 4.81, 15.59], [-1.67, 4.81, 17.5], [-0.0, 3.85, 18.49], [-0.0, 5.77, 19.48], [-0.0, 5.77, 21.4], [-0.0, 3.85, 21.73], [1.67, 2.88, 23.55], [0.0, 3.85, 23.89], [0.0, 3.85, 25.8], [4.99, 2.88, 26.79], [-1.61, 4.81, 27.8], [-1.63, 4.79, 29.74], [0.04, 0.0, 29.84], [3.33, 1.92, 7.02], [-0.0, 5.76, 7.26], [0.0, 5.76, 9.2], [3.33, 1.92, 10.21], [5.0, 0.96, 11.19], [5.0, 0.96, 13.1], [3.33, 1.92, 13.43], [5.0, 0.96, 15.25], [3.33, 1.92, 15.59], [3.33, 1.92, 17.5], [5.0, 0.96, 18.49], [5.0, 2.88, 19.48], [5.0, 2.88, 21.4], [5.0, 0.96, 21.73], [6.66, 0.0, 23.55], [5.0, 0.96, 23.89], [4.99, 0.97, 25.8], [3.33, 0.0, 26.77], [3.31, 1.87, 27.8], [3.29, 1.91, 29.74], [1.65, 2.93, 29.84], [1.66, 4.8, 7.02], [1.66, 2.88, 7.26], [1.67, 2.88, 9.2], [1.67, 4.8, 10.21], [3.33, 3.84, 11.19], [3.33, 3.85, 13.1], [1.67, 4.81, 13.43], [3.33, 3.85, 15.25], [1.67, 4.81, 15.59], [1.67, 4.81, 17.5], [3.33, 3.85, 18.49], [3.33, 5.77, 19.48], [3.33, 5.77, 21.4], [3.33, 3.85, 21.73], [5.0, 2.88, 23.55], [3.33, 3.85, 23.89], [3.33, 3.85, 25.81], [1.66, 2.9, 26.79], [1.63, 4.86, 27.8], [1.66, 4.86, 29.74], [3.33, 0.01, 30.28], [-1.12, 3.85, 50.58], [3.32, 3.85, 49.78], [4.43, 1.93, 48.9], [3.32, 3.85, 47.37], [4.43, 1.93, 46.52], [-1.12, 3.85, 45.65], [4.43, 1.93, 44.03], [-1.12, 3.85, 43.18], [3.32, 3.85, 42.32], [-1.12, 3.85, 40.7], [3.32, 3.85, 39.85], [4.43, 1.93, 39.0], [3.32, 3.85, 37.37], [4.43, 1.92, 36.52], [-1.14, 3.82, 35.64], [4.38, 1.86, 34.11], [-1.13, 3.85, 33.23], [3.32, 3.85, 32.57], [5.54, 0.0, 50.58], [3.32, 0.0, 49.78], [1.1, 3.85, 48.9], [3.32, 0.0, 47.37], [1.1, 3.85, 46.52], [5.54, 0.0, 45.65], [1.1, 3.85, 44.03], [5.54, 0.0, 43.18], [3.32, 0.0, 42.32], [5.54, 0.0, 40.7], [3.32, 0.0, 39.85], [1.1, 3.85, 39.0], [3.32, 0.0, 37.35], [1.1, 3.85, 36.52], [5.58, 0.01, 35.65], [1.07, 3.93, 34.11], [5.56, 0.0, 33.24], [3.32, 0.01, 32.19], [2.21, 1.93, 50.58], [-0.01, 1.93, 49.78], [1.1, 0.0, 48.9], [-0.01, 1.93, 47.37], [1.1, 0.0, 46.52], [2.21, 1.93, 45.65], [1.1, 0.0, 44.03], [2.21, 1.93, 43.18], [-0.01, 1.93, 42.32], [2.21, 1.93, 40.7], [-0.01, 1.93, 39.85], [1.1, 0.0, 39.0], [-0.01, 1.93, 37.37], [1.11, 0.0, 36.52], [2.19, 1.96, 35.65], [1.19, 0.0, 34.11], [2.22, 1.96, 33.24], [-0.01, 1.93, 32.64]], "relaxed_positions_A": [[-0.0, 1.92, 7.02], [3.33, 5.76, 7.26], [3.33, 5.76, 9.2], [0.0, 1.92, 10.21], [1.67, 0.96, 11.19], [1.67, 0.96, 13.1], [0.0, 1.92, 13.43], [1.67, 0.96, 15.25], [0.0, 1.92, 15.59], [0.0, 1.92, 17.5], [1.67, 0.96, 18.49], [1.67, 2.88, 19.48], [1.67, 2.88, 21.4], [1.67, 0.96, 21.73], [3.33, 0.0, 23.55], [1.67, 0.96, 23.89], [1.67, 0.95, 25.8], [-3.32, 5.76, 26.8], [0.0, 1.92, 27.72], [0.0, 1.92, 29.63], [4.98, 2.85, 29.86], [-1.67, 4.8, 7.02], [4.99, 2.88, 7.26], [5.0, 2.88, 9.2], [-1.67, 4.8, 10.21], [0.0, 3.84, 11.19], [0.0, 3.85, 13.1], [-1.67, 4.81, 13.43], [0.0, 3.85, 15.25], [-1.67, 4.81, 15.59], [-1.67, 4.81, 17.5], [0.0, 3.85, 18.49], [0.0, 5.77, 19.48], [0.0, 5.77, 21.4], [0.0, 3.85, 21.73], [1.67, 2.88, 23.55], [0.0, 3.85, 23.89], [0.01, 3.85, 25.8], [4.99, 2.88, 26.8], [-1.61, 4.81, 27.82], [-1.63, 4.78, 29.77], [0.04, 0.0, 29.86], [3.33, 1.92, 7.02], [-0.0, 5.76, 7.26], [0.0, 5.76, 9.2], [3.33, 1.92, 10.21], [5.0, 0.96, 11.19], [5.0, 0.96, 13.1], [3.33, 1.92, 13.43], [5.0, 0.96, 15.25], [3.33, 1.92, 15.59], [3.33, 1.92, 17.5], [5.0, 0.96, 18.49], [5.0, 2.88, 19.48], [5.0, 2.88, 21.4], [5.0, 0.96, 21.73], [6.66, 0.0, 23.55], [5.0, 0.96, 23.89], [4.99, 0.97, 25.8], [3.33, 0.0, 26.78], [3.31, 1.87, 27.82], [3.29, 1.91, 29.76], [1.64, 2.92, 29.85], [1.66, 4.8, 7.02], [1.66, 2.88, 7.26], [1.67, 2.88, 9.2], [1.67, 4.8, 10.21], [3.33, 3.84, 11.19], [3.33, 3.85, 13.1], [1.67, 4.81, 13.43], [3.33, 3.85, 15.25], [1.67, 4.81, 15.59], [1.67, 4.81, 17.5], [3.33, 3.85, 18.49], [3.33, 5.77, 19.48], [3.33, 5.77, 21.4], [3.33, 3.85, 21.73], [5.0, 2.88, 23.55], [3.33, 3.85, 23.89], [3.33, 3.85, 25.82], [1.67, 2.89, 26.8], [1.63, 4.85, 27.82], [1.67, 4.85, 29.77], [3.33, 0.0, 30.3], [-1.12, 3.85, 50.59], [3.33, 3.85, 49.79], [4.43, 1.93, 48.91], [3.32, 3.85, 47.39], [4.43, 1.93, 46.53], [-1.12, 3.85, 45.67], [4.43, 1.93, 44.04], [-1.12, 3.85, 43.19], [3.32, 3.85, 42.34], [-1.12, 3.85, 40.71], [3.32, 3.85, 39.86], [4.43, 1.93, 39.01], [3.32, 3.85, 37.39], [4.43, 1.93, 36.54], [-1.13, 3.83, 35.69], [4.4, 1.87, 34.11], [-1.13, 3.84, 33.26], [3.32, 3.85, 32.59], [5.54, 0.01, 50.59], [3.33, 0.01, 49.79], [1.1, 3.85, 48.91], [3.32, 0.01, 47.39], [1.1, 3.85, 46.53], [5.54, 0.01, 45.67], [1.1, 3.85, 44.04], [5.54, 0.01, 43.19], [3.32, 0.01, 42.34], [5.54, 0.01, 40.71], [3.32, 0.01, 39.86], [1.1, 3.85, 39.01], [3.32, 0.01, 37.38], [1.1, 3.85, 36.54], [5.57, 0.01, 35.69], [1.07, 3.91, 34.11], [5.56, -0.0, 33.26], [3.33, 0.01, 32.23], [2.21, 1.93, 50.59], [-0.01, 1.93, 49.79], [1.1, 0.01, 48.91], [-0.01, 1.93, 47.39], [1.1, 0.01, 46.53], [2.21, 1.93, 45.67], [1.1, 0.01, 44.04], [2.21, 1.93, 43.19], [-0.01, 1.93, 42.34], [2.21, 1.93, 40.71], [-0.01, 1.93, 39.86], [1.1, 0.01, 39.01], [-0.01, 1.93, 37.39], [1.11, 0.01, 36.54], [2.2, 1.95, 35.69], [1.17, 0.01, 34.11], [2.21, 1.95, 33.26], [-0.01, 1.93, 32.61]], "largest_force_eV_per_A": 0.012}, "notes_on_the_results": {"warnings": ["In the slab of ThO₂, the elements' potentials have shifted from the bulk's by amounts that differ by 0.31 eV, and their mean places its edges."]}, "run_times": ["structure search with the learned potential PET-MAD and D3 (138 atoms): 289 s on 16 vCPUs (AMD EPYC).", "r²SCAN+rVV10 potentials and edges of a bulk crystal in our DFT code, 2 runs (3 to 7 atoms): 4 to 5 s each on 16 vCPUs (AMD EPYC).", "HSE06 band edges of a bulk crystal in our DFT code, 2 runs (3 to 7 atoms): 6 to 17 s each on 16 vCPUs (AMD EPYC).", "r²SCAN+rVV10 relaxation of a slab in our DFT code, 3 runs (54 to 138 atoms): 62 to 430 s each on 16 vCPUs (AMD EPYC).", "r²SCAN+rVV10 single point of a slab in our DFT code, 3 runs (54 to 138 atoms): 24 to 96 s each on 16 vCPUs (AMD EPYC)."]}